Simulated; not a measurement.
{"title": "Ordered monolayers of R–NH₂ (R = phenyl) on bare W(110)", "method": "Plane-wave PAW DFT in VASP 6.6.1, at 0 K with no vibrations. rev-vdW-DF2 relaxed the structures, and r²SCAN+rVV10, optB88-vdW and BEEF-vdW are single points on those. The three vdW-DFs use VASP's recommended PAW datasets at 500 eV, and r²SCAN+rVV10 harder ones at 600 eV. The single points have real-space projectors, a dipole correction and on a metal a finer mesh of k-points than the relaxations. Smearing is Gaussian, of 0.15 eV on a metal and otherwise 0.03, and energies are extrapolated to none. At each density, rigid molecules with extended chains were packed from random starts, the learned potential PET-MAD-S with D3 relaxed and varied the best of those, and DFT relaxed the lowest few. The free molecule is the lowest of up to four conformers, with its chain extended. Further searches started with a ring lying flat on the face, and at each density also with an upright molecule beside it. That one was free to leave the face.", "known_errors": "This kind of calculation missed our marks against measured monolayers, each of which was compared at its measured density, or else at the one with the lowest energy per molecule. For 33 layers the change of work function was off by 0.5 to 0.6 eV (69 to 87%, by the functional), mostly too negative, which is about as poor as guessing one value. Only 8 of those were measured from a clean face, and there rev-vdW-DF2 was off by 0.4 eV (56%). The tilts of 22 were off by 23° (109%), mostly too large. The thicknesses of 13 were off by 18%, and the densities of 18 by 19%, both mostly too small. The energies are unchecked. A second, harder search of 55 random layers found a packing over 0.1 eV lower for 3 of them, by up to 0.3 eV (16%). It moved their changes of work function, which depend strongly on the packing, by about 0.14 eV (12%) on average, and by up to 1.6 eV. Finer k-points moved 16 layers' energies by at most 0.02 eV (0.3% on average). The layer is a perfect crystal with at most three molecules in its cell, on a flat face. So small a cell can space the heads unevenly, which overstates a layer's crowding. A real layer has disordered chains, domains and pinholes, and may rebuild the face, as thiolates do on Cu, Ag and Au by binding adatoms. The search started from the stated form of the head, with acidic protons free to move, so another form may be lower. No barrier to forming the layer, or to its falling apart, was calculated. The energies leave out the entropy that a gas loses on binding, and any solvent, so they don't by themselves say which density forms. ", "face": {"name": "bare W(110)", "made": "The slab was cut from the bulk crystal, with 4 atomic layers. The lowest 2 are held at the bulk's places. It keeps the lattice constants of r²SCAN+rVV10, and was relaxed again in each layer's own cell."}, "molecule": {"formula": "C₆H₇N", "smiles": "Nc1ccccc1", "R": "phenyl"}, "equation": "R–NH₂ → RNH₂*", "notation": "* marks what is on the face, and a negative energy is downhill from the clean face and the gas. A tilt is from the face's normal, and the thickness runs from the clean face's highest atom to each molecule's highest, both other than H, and is averaged over the cell's molecules. The change of work function is that of the vacuum level over the face, against that under the slab.", "layers": [{"molecules_per_nm²": 4.72, "area_per_molecule_Å²": 21.2, "molecules_in_the_cell": 2, "k_points": "6×7", "energy_of_the_equation_per_molecule_eV": {"rev-vdW-DF2": -1.82, "r²SCAN+rVV10": -2.01, "optB88-vdW": -1.75, "BEEF-vdW": -1.19}, "energy_per_area_in_rev-vdW-DF2_eV_per_nm²": -8.6, "work_function_of_the_clean_slab_eV": {"rev-vdW-DF2": 5.1, "r²SCAN+rVV10": 5.02, "optB88-vdW": 5.07, "BEEF-vdW": 5.07}, "tilt_of_each_tail_degrees": [88, 62], "thickness_Å": 4.4, "each_molecule's_bonds_to_the_face_Å": ["C–W 2.16, N–W 2.22, C–W 2.23, C–W 2.23, C–W 2.41, C–W 2.50, C–W 2.52, C–W 2.54, C–W 2.59, C–W 2.71, C–W 2.77", "none"], "packings_relaxed_with_the_potential": 78, "doubts": ["Some of these results are doubtful; see the notes after them."], "notes_on_the_results": {"doubts": ["Not every molecule has a bond to the face, going by distances.", "A ring has leant over, and binds the metal through its own carbons, so its values are unlike an upright layer's, which in BEEF-vdW is often the lower."]}}, {"molecules_per_nm²": 4.04, "area_per_molecule_Å²": 24.7, "molecules_in_the_cell": 2, "k_points": "6×7", "energy_of_the_equation_per_molecule_eV": {"rev-vdW-DF2": -1.94, "r²SCAN+rVV10": -2.13, "optB88-vdW": -1.87, "BEEF-vdW": -1.33}, "energy_per_area_in_rev-vdW-DF2_eV_per_nm²": -7.9, "work_function_of_the_clean_slab_eV": {"rev-vdW-DF2": 5.07, "r²SCAN+rVV10": 5.01, "optB88-vdW": 5.06, "BEEF-vdW": 5.05}, "tilt_of_each_tail_degrees": [88, 76], "thickness_Å": 4.2, "each_molecule's_bonds_to_the_face_Å": ["none"], "packings_relaxed_with_the_potential": 78, "doubts": ["Some of these results are doubtful; see the notes after them."], "notes_on_the_results": {"doubts": ["Not every molecule has a bond to the face, going by distances.", "A ring has leant over, and binds the metal through its own carbons, so its values are unlike an upright layer's, which in BEEF-vdW is often the lower."]}}, {"molecules_per_nm²": 3.54, "area_per_molecule_Å²": 28.3, "molecules_in_the_cell": 2, "k_points": "5×7", "energy_of_the_equation_per_molecule_eV": {"rev-vdW-DF2": -1.83, "r²SCAN+rVV10": -2.03, "optB88-vdW": -1.72, "BEEF-vdW": -1.01}, "energy_per_area_in_rev-vdW-DF2_eV_per_nm²": -6.5, "work_function_of_the_clean_slab_eV": {"rev-vdW-DF2": 5.08, "r²SCAN+rVV10": 5.01, "optB88-vdW": 5.06, "BEEF-vdW": 5.05}, "tilt_of_each_tail_degrees": [90, 46], "thickness_Å": 3.9, "each_molecule's_bonds_to_the_face_Å": ["N–W 2.46"], "packings_relaxed_with_the_potential": 63, "DFT's_other_packings_above_it_eV_per_molecule": [0.16], "doubts": ["Some of these results are doubtful; see the notes after them."], "notes_on_the_results": {"doubts": ["A ring has leant over, and binds the metal through its own carbons, so its values are unlike an upright layer's, which in BEEF-vdW is often the lower."]}}], "between_the_densities": {"molecules_per_nm²_with_the_lowest_energy_per_molecule": {"rev-vdW-DF2": 4.04, "r²SCAN+rVV10": 4.04, "optB88-vdW": 4.04, "BEEF-vdW": 4.04}, "one_density_is_within_0.05_eV_of_the_lowest_in_every_method": true, "energy_of_each_added_molecule_eV": {"from 3.54 to 4.04 per nm²": {"rev-vdW-DF2": -2.7, "r²SCAN+rVV10": -2.8, "optB88-vdW": -2.9, "BEEF-vdW": -3.5}, "from 4.04 to 4.72 per nm²": {"rev-vdW-DF2": -1.1, "r²SCAN+rVV10": -1.3, "optB88-vdW": -1.0, "BEEF-vdW": -0.3}}, "note": "An added molecule's energy is a small difference between two layers, which magnifies their errors several times."}, "structure_of_one_layer": {"molecules_per_nm²": 3.54, "cell_Å": [[-7.301, 5.162, 0.0], [-3.65, -5.162, 0.0], [0.0, 0.0, 30.0]], "atoms_Å": ["W -7.30 1.29 1.00 held", "W -6.39 2.58 3.24 held", "W -5.48 3.88 5.51", "W -8.21 -0.01 7.78", "W -3.65 -1.29 1.00 held", "W -2.74 0.00 3.24 held", "W -1.81 1.29 5.49", "W -4.57 -2.61 7.66", "W -4.56 1.29 1.00 held", "W -3.65 2.58 3.24 held", "W -6.40 -1.28 5.48", "W -5.53 -0.01 7.59", "W -5.48 3.87 1.00 held", "W -8.21 0.00 3.24 held", "W -7.32 1.30 5.48", "W -6.36 2.56 7.63", "W -0.91 -1.29 1.00 held", "W 0.00 0.00 3.24 held", "W -2.72 -3.88 5.50", "W -1.75 -2.59 7.73", "W -1.83 1.29 1.00 held", "W -4.56 -2.58 3.24 held", "W -3.63 -1.30 5.46", "W -2.81 -0.04 7.71", "W -6.39 -1.29 1.00 held", "W -5.48 0.00 3.24 held", "W -4.55 1.28 5.48", "W -3.64 2.54 7.71", "W -2.74 -3.87 1.00 held", "W -1.83 -2.58 3.24 held", "W -0.93 -1.28 5.51", "W 0.00 0.02 7.82", "N -1.50 -2.08 9.94", "C -1.65 -0.66 9.77", "C -2.97 -0.12 9.93", "C -3.14 1.32 9.74", "C -1.99 2.23 9.77", "C -0.65 1.60 9.75", "C -0.44 0.15 9.96", "H -0.53 -2.32 10.19", "H -2.10 -2.46 10.69", "H -3.77 -0.71 10.38", "H -4.10 1.71 10.11", "H -2.06 3.10 10.44", "H 0.07 2.20 10.32", "H 0.17 -0.16 10.82", "N -8.11 -0.35 10.22", "C -7.73 0.53 11.27", "C -8.62 0.93 12.27", "C -8.22 1.87 13.23", "C -6.94 2.41 13.20", "C -6.03 1.99 12.22", "C -6.43 1.06 11.26", "H -7.41 -1.08 10.05", "H -9.03 -0.80 10.36", "H -9.62 0.50 12.32", "H -8.93 2.17 14.01", "H -6.63 3.14 13.96", "H -5.01 2.38 12.21", "H -5.75 0.74 10.46"]}, "run_times": ["rev-vdW-DF2 relaxation of a molecule in VASP, with the learned potential PET-MAD-S choosing the steps (14 atoms): 173 s on 32 vCPUs (AMD EPYC).", "single points of a molecule in VASP, in rev-vdW-DF2, optB88-vdW, BEEF-vdW (14 atoms): 214 s on 32 vCPUs (AMD EPYC).", "single points of a molecule in VASP, in r²SCAN+rVV10 (14 atoms): 139 s on 32 vCPUs (AMD EPYC).", "search over packings with the learned potential PET-MAD-S and D3, 7 runs (52 to 60 atoms): 174 to 573 s each on 32 vCPUs (AMD EPYC, Intel Xeon).", "rev-vdW-DF2 relaxation in VASP, with the learned potential PET-MAD-S choosing the steps, 9 runs (52 to 60 atoms): 938 to 4,255 s each on 32 vCPUs (AMD EPYC, Intel Xeon).", "rev-vdW-DF2 relaxation in VASP, with the learned potential PET-MAD-S choosing the steps, 18 runs (16 to 32 atoms): 748 to 3,825 s each on 16 vCPUs (AMD EPYC, Intel Xeon).", "single points in VASP, in rev-vdW-DF2, optB88-vdW, BEEF-vdW, 3 runs (52 to 60 atoms): 1,716 to 1,956 s each on 32 vCPUs (Intel Xeon).", "single points in VASP, in r²SCAN+rVV10, 6 runs (24 to 60 atoms): 3,279 to 9,151 s each on 32 vCPUs (AMD EPYC, Intel Xeon).", "single points in VASP, in rev-vdW-DF2, with spin, 3 runs (52 to 60 atoms): 694 to 1,032 s each on 32 vCPUs (AMD EPYC, Intel Xeon).", "single points in VASP, in rev-vdW-DF2, optB88-vdW, BEEF-vdW, 5 runs (16 to 32 atoms): 1,466 to 3,481 s each on 16 vCPUs (AMD EPYC, Intel Xeon).", "search over packings with the learned potential PET-MAD-S and D3, 2 runs (30 atoms): 96 to 173 s each on 16 vCPUs (AMD EPYC)."]}